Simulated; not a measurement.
{"series": "Diffusion of Cu along grain boundaries of Ru (hcp)", "what_changes": "the boundary", "about": "These values are gathered from the members' own records, and the series may have further members that aren't given here. A pair of members is compared in the methods that have both. The methods disagree on it if two put it in opposite orders, each by more than any stated margin, and it's otherwise too close to tell if one is within that margin. Signs are counted likewise. A percentage is null where the mean size is within the margin. Agreement between methods doesn't show that they're right.", "quantities": [{"quantity": "activation energy in the easiest direction, in eV", "methods_and_checks": ["r²SCAN forms and saddles in the DFT code, from a learned potential's search, with the other methods as single points on those structures, scaled to their own lattices. They're at 0 K, with one defect in a small periodic cell. Each activation energy counts from the lowest state in its own cell, so a boundary that binds the mover can have a higher one than the crystal and still carry more. H, B, C, N and O were made to travel only as interstitials. This sort missed its lab check, of activation energies in metals. Differences between guests in one metal were off by 0.41 eV, or 148% of their measured size. Differences between metals' self-diffusion were off by 0.50 eV, or 54% of their measured size. Most guests' measurements are of the triple product, which includes segregation, and were compared with the route's top over the guest in the perfect crystal. The median of three of our higher-energy boundaries stood for a polycrystal. Each was taken in its easiest direction, though a real polycrystal needs the harder ones too."], "members": [{"member": "Σ13 (31-40)[0001] symmetric tilt boundary", "r²SCAN": 2.78, "PBEsol": 2.97, "RPBE": 2.63}, {"member": "(10-11)[1-210] symmetric tilt boundary", "r²SCAN": 3.85, "PBEsol": 4.09, "RPBE": 3.58}, {"member": "(11-22)[1-100] symmetric tilt boundary", "r²SCAN": 3.47, "PBEsol": 3.71, "RPBE": 3.22}, {"member": "(10-13)[1-210] symmetric tilt boundary", "r²SCAN": 3.1, "PBEsol": 3.31, "RPBE": 2.9}, {"member": "(10-12)[1-210] symmetric tilt boundary", "r²SCAN": 3.65, "PBEsol": 3.95, "RPBE": 3.39}, {"member": "(11-21)[1-100] symmetric tilt boundary", "r²SCAN": 3.19, "PBEsol": 3.43, "RPBE": 2.99}, {"member": "(20-21)[1-210] symmetric tilt boundary", "r²SCAN": 3.1, "PBEsol": 3.28, "RPBE": 2.9}, {"member": "Σ7 (0001) twist boundary", "r²SCAN": 3.4, "PBEsol": 3.69, "RPBE": 3.2}, {"member": "Σ7 (21-30)[0001] symmetric tilt boundary", "note": "For Cu as an interstitial, or on a site beside an interstitial Ru atom, at the boundary: in this narrow cell it can travel through its periodic image, by a closed row of displaced atoms or by leaving a part of itself behind, which is no lone defect's route. Such forms, and the hops whose proposed paths do so, were set aside. ", "r²SCAN": 2.21, "PBEsol": 2.41, "RPBE": 2.09}, {"member": "(11-23)[1-100] symmetric tilt boundary", "r²SCAN": 1.85, "PBEsol": 1.89, "RPBE": 1.75}, {"member": "(21-31) twin boundary", "r²SCAN": 2.44, "PBEsol": 2.59, "RPBE": 2.31}, {"member": "(11-24)[1-100] symmetric tilt boundary", "r²SCAN": 2.42, "PBEsol": 2.42, "RPBE": 2.31}], "agreement": {"margin": 0.05, "all methods": {"on_each_member's_sign": {"agree": 12, "disagree": 0}, "on_each_pair's_order": {"agree": 62, "disagree": 0, "too_close_to_tell": 4}}, "PBEsol against r²SCAN": {"on_each_member's_sign": {"agree": 12, "disagree": 0}, "on_each_pair's_order": {"agree": 62, "disagree": 0, "too_close_to_tell": 4}, "mean_difference": 0.19, "mean_absolute_difference_as_percent_of_the_mean_size": 6.4, "mean_absolute_difference_in_changes_between_members_as_percent_of_their_mean_size": 13.7}, "RPBE against r²SCAN": {"on_each_member's_sign": {"agree": 12, "disagree": 0}, "on_each_pair's_order": {"agree": 63, "disagree": 0, "too_close_to_tell": 3}, "mean_difference": -0.182, "mean_absolute_difference_as_percent_of_the_mean_size": 6.2, "mean_absolute_difference_in_changes_between_members_as_percent_of_their_mean_size": 9.6}}}, {"quantity": "segregation energy of the lowest state, in eV (negative where it's bound)", "methods_and_checks": ["r²SCAN forms and saddles in the DFT code, from a learned potential's search, with the other methods as single points on those structures, scaled to their own lattices. They're at 0 K, with one defect in a small periodic cell. Each activation energy counts from the lowest state in its own cell, so a boundary that binds the mover can have a higher one than the crystal and still carry more. H, B, C, N and O were made to travel only as interstitials. This sort missed its lab check, of activation energies in metals. Differences between guests in one metal were off by 0.41 eV, or 148% of their measured size. Differences between metals' self-diffusion were off by 0.50 eV, or 54% of their measured size. Most guests' measurements are of the triple product, which includes segregation, and were compared with the route's top over the guest in the perfect crystal. The median of three of our higher-energy boundaries stood for a polycrystal. Each was taken in its easiest direction, though a real polycrystal needs the harder ones too."], "members": [{"member": "Σ13 (31-40)[0001] symmetric tilt boundary"}, {"member": "(10-11)[1-210] symmetric tilt boundary"}, {"member": "(11-22)[1-100] symmetric tilt boundary"}, {"member": "(10-13)[1-210] symmetric tilt boundary"}, {"member": "(10-12)[1-210] symmetric tilt boundary"}, {"member": "(11-21)[1-100] symmetric tilt boundary"}, {"member": "(20-21)[1-210] symmetric tilt boundary"}, {"member": "Σ7 (0001) twist boundary"}, {"member": "Σ7 (21-30)[0001] symmetric tilt boundary", "note": "For Cu as an interstitial, or on a site beside an interstitial Ru atom, at the boundary: in this narrow cell it can travel through its periodic image, by a closed row of displaced atoms or by leaving a part of itself behind, which is no lone defect's route. Such forms, and the hops whose proposed paths do so, were set aside. "}, {"member": "(11-23)[1-100] symmetric tilt boundary"}, {"member": "(21-31) twin boundary"}, {"member": "(11-24)[1-100] symmetric tilt boundary"}]}, {"quantity": "activation energy in the easiest direction less the perfect crystal's, in eV", "methods_and_checks": ["r²SCAN forms and saddles in the DFT code, from a learned potential's search, with the other methods as single points on those structures, scaled to their own lattices. They're at 0 K, with one defect in a small periodic cell. Each activation energy counts from the lowest state in its own cell, so a boundary that binds the mover can have a higher one than the crystal and still carry more. H, B, C, N and O were made to travel only as interstitials. This sort missed its lab check, of activation energies in metals. Differences between guests in one metal were off by 0.41 eV, or 148% of their measured size. Differences between metals' self-diffusion were off by 0.50 eV, or 54% of their measured size. Most guests' measurements are of the triple product, which includes segregation, and were compared with the route's top over the guest in the perfect crystal. The median of three of our higher-energy boundaries stood for a polycrystal. Each was taken in its easiest direction, though a real polycrystal needs the harder ones too."], "members": [{"member": "Σ13 (31-40)[0001] symmetric tilt boundary", "r²SCAN": -1.96, "PBEsol": -2.05, "RPBE": -1.8}, {"member": "(10-11)[1-210] symmetric tilt boundary", "r²SCAN": -0.89, "PBEsol": -0.93, "RPBE": -0.85}, {"member": "(11-22)[1-100] symmetric tilt boundary", "r²SCAN": -1.28, "PBEsol": -1.31, "RPBE": -1.21}, {"member": "(10-13)[1-210] symmetric tilt boundary", "r²SCAN": -1.64, "PBEsol": -1.71, "RPBE": -1.53}, {"member": "(10-12)[1-210] symmetric tilt boundary", "r²SCAN": -1.09, "PBEsol": -1.07, "RPBE": -1.04}, {"member": "(11-21)[1-100] symmetric tilt boundary", "r²SCAN": -1.56, "PBEsol": -1.59, "RPBE": -1.45}, {"member": "(20-21)[1-210] symmetric tilt boundary", "r²SCAN": -1.64, "PBEsol": -1.74, "RPBE": -1.54}, {"member": "Σ7 (0001) twist boundary", "r²SCAN": -1.34, "PBEsol": -1.33, "RPBE": -1.23}, {"member": "Σ7 (21-30)[0001] symmetric tilt boundary", "note": "For Cu as an interstitial, or on a site beside an interstitial Ru atom, at the boundary: in this narrow cell it can travel through its periodic image, by a closed row of displaced atoms or by leaving a part of itself behind, which is no lone defect's route. Such forms, and the hops whose proposed paths do so, were set aside. ", "r²SCAN": -2.53, "PBEsol": -2.6, "RPBE": -2.35}, {"member": "(11-23)[1-100] symmetric tilt boundary", "r²SCAN": -2.89, "PBEsol": -3.13, "RPBE": -2.68}, {"member": "(21-31) twin boundary", "r²SCAN": -2.3, "PBEsol": -2.43, "RPBE": -2.12}, {"member": "(11-24)[1-100] symmetric tilt boundary", "r²SCAN": -2.33, "PBEsol": -2.6, "RPBE": -2.13}], "agreement": {"margin": 0.05, "all methods": {"on_each_member's_sign": {"agree": 12, "disagree": 0}, "on_each_pair's_order": {"agree": 62, "disagree": 0, "too_close_to_tell": 4}}, "PBEsol against r²SCAN": {"on_each_member's_sign": {"agree": 12, "disagree": 0}, "on_each_pair's_order": {"agree": 62, "disagree": 0, "too_close_to_tell": 4}, "mean_difference": -0.0867, "mean_absolute_difference_as_percent_of_the_mean_size": 5.1, "mean_absolute_difference_in_changes_between_members_as_percent_of_their_mean_size": 13.7}, "RPBE against r²SCAN": {"on_each_member's_sign": {"agree": 12, "disagree": 0}, "on_each_pair's_order": {"agree": 63, "disagree": 0, "too_close_to_tell": 3}, "mean_difference": 0.127, "mean_absolute_difference_as_percent_of_the_mean_size": 7.1, "mean_absolute_difference_in_changes_between_members_as_percent_of_their_mean_size": 9.4}}}, {"quantity": "activation energy of that mover's dilute flux in the easiest direction less the perfect crystal's, in eV (with the segregation energy counted)", "methods_and_checks": ["r²SCAN forms and saddles in the DFT code, from a learned potential's search, with the other methods as single points on those structures, scaled to their own lattices. They're at 0 K, with one defect in a small periodic cell. Each activation energy counts from the lowest state in its own cell, so a boundary that binds the mover can have a higher one than the crystal and still carry more. H, B, C, N and O were made to travel only as interstitials. This sort missed its lab check, of activation energies in metals. Differences between guests in one metal were off by 0.41 eV, or 148% of their measured size. Differences between metals' self-diffusion were off by 0.50 eV, or 54% of their measured size. Most guests' measurements are of the triple product, which includes segregation, and were compared with the route's top over the guest in the perfect crystal. The median of three of our higher-energy boundaries stood for a polycrystal. Each was taken in its easiest direction, though a real polycrystal needs the harder ones too."], "members": [{"member": "Σ13 (31-40)[0001] symmetric tilt boundary", "r²SCAN": -2.68, "PBEsol": -2.83, "RPBE": -2.44}, {"member": "(10-11)[1-210] symmetric tilt boundary"}, {"member": "(11-22)[1-100] symmetric tilt boundary", "r²SCAN": -1.53, "PBEsol": -1.58, "RPBE": -1.45}, {"member": "(10-13)[1-210] symmetric tilt boundary", "r²SCAN": -2.24, "PBEsol": -2.33, "RPBE": -2.09}, {"member": "(10-12)[1-210] symmetric tilt boundary", "r²SCAN": -1.66, "PBEsol": -1.68, "RPBE": -1.53}, {"member": "(11-21)[1-100] symmetric tilt boundary", "r²SCAN": -2.1, "PBEsol": -2.15, "RPBE": -1.94}, {"member": "(20-21)[1-210] symmetric tilt boundary", "r²SCAN": -2.21, "PBEsol": -2.29, "RPBE": -2.1}, {"member": "Σ7 (0001) twist boundary", "r²SCAN": -1.92, "PBEsol": -1.91, "RPBE": -1.78}, {"member": "Σ7 (21-30)[0001] symmetric tilt boundary", "note": "For Cu as an interstitial, or on a site beside an interstitial Ru atom, at the boundary: in this narrow cell it can travel through its periodic image, by a closed row of displaced atoms or by leaving a part of itself behind, which is no lone defect's route. Such forms, and the hops whose proposed paths do so, were set aside. ", "r²SCAN": -3.21, "PBEsol": -3.36, "RPBE": -2.96}, {"member": "(11-23)[1-100] symmetric tilt boundary", "r²SCAN": -3.58, "PBEsol": -3.8, "RPBE": -3.35}, {"member": "(21-31) twin boundary", "r²SCAN": -3.0, "PBEsol": -3.17, "RPBE": -2.76}, {"member": "(11-24)[1-100] symmetric tilt boundary", "r²SCAN": -2.92, "PBEsol": -3.18, "RPBE": -2.72}]}]}